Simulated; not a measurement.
{"formula": "ZrNi5Sb", "space_group": "P4/mmm", "property": "Bader charges", "method": {"name": "r²SCAN, with Bader's analysis of the density", "program": "our DFT code", "known_error": "In our tests on over 100 crystals, our DFT code's and VASP's mean charges of an element differed by 0.01 e in the median, and by about 0.3 e at most, in perchlorates, where our DFT code's match a calculation with all the electrons."}, "notes": ["Sites are numbered by element in the order of the structure's list, and are given only where an element's atoms differ by 0.05 e or more.", "A Bader charge is not an oxidation state: in a salt it's usually smaller, and in an alloy it also counts how the atoms share the space.", "Our own script averages the atoms' charges, and gives any maximum of the density on a bond between two like atoms of a non-metal or metalloid to those atoms.", "Electrons between the atoms, as in an electride, count as an atom's unless the density has a maximum there.", "The values leave out spin–orbit coupling."], "structure": {"cell": {"a": 3.71, "c": 7.204}, "sites": [["Zr", "1a", 0, 0, 0], ["Ni", "1c", 0.5, 0.5, 0], ["Ni", "4i", 0, 0.5, 0.2572], ["Sb", "1d", 0.5, 0.5, 0.5]], "relaxed_in": "r²SCAN", "starting_structure": "a guess, made by putting other elements into a known structure and scaling its cell"}, "values": {"mean_charges_e": {"Zr": 1.58, "Ni": -0.34, "Sb": 0.13}, "charges_of_unlike_sites_e": {"Ni1": -0.48, "Ni2": -0.31}, "mean_basin_volumes_Å3": {"Zr": 12.0, "Ni": 13.3, "Sb": 20.7}}, "ground_state": {"method": "r²SCAN", "program": "our DFT code", "energy_above_hull_meV_per_atom": 145, "magnetic_order": "none"}, "run_times": {"this_property": ["Our DFT code, r²SCAN single point with Bader charges (7 atoms, 968 k-points): 20 s on 4 vCPUs (AMD EPYC)."]}}